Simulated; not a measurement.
{"material": "Pa-3 MgSe₂(100) on P4/nmm SrTiN₂(001)", "family": "junctions of semiconductors and insulators", "design": {"substrate": "SrTiN2", "film": "MgSe2", "fit": 1}, "method": "One abrupt interface between two stoichiometric slabs in vacuum, at 0 K, with the film strained to the substrate. Indices are on the axes of each space group's standard setting. Each crystal was relaxed beforehand in r²SCAN+rVV10 in VASP. The learned potential PET-MAD ranked its faces and endings, and with D3 chose the arrangement, and but for magnetic metals and some other magnets set the film's thinning and inner displacements and each slab's far face, which DFT holds as they are. r²SCAN+rVV10 in our DFT code (PAW, 480 eV, dipole correction) relaxed up to 6 Å on each side of the interface, and the same atoms of each slab alone, for up to three pairs of endings. The values are those of the pair with the highest work of separation less the cost of its two cuts, which is the potential's less what the bare slabs gain in DFT. Band edges are those of the unstrained bulk crystals in HSE06, plus any spin–orbit shift from r²SCAN in VASP, lined up by the atoms' potentials in each slab's middle, and followed to the interface along any field there.", "check_against_measurements": {"summary": "The valence offsets were compared with published measurements on 103 pairs, whatever face was measured, and the conduction offsets on 40, many of them derived from measured gaps. They were 0.91 and 0.93 eV off (root mean square). Half of the valence offsets were within 0.38 eV, but 19 missed by over 1 eV, and the worst by 3.9 eV. Sorted afterwards, those with a face that is said to be made neutral by a partly filled plane, or with a warning of a field, did no better than predicting no change, and those with a gap of over 6 eV were about 1.2 eV off. The work and the dipole are unchecked. About a fifth of the library was added after this comparison: most of its magnets, ordered alloys and semimetals, every crystal of over 24 atoms, and those with Pr, Nd or a noble gas.", "properties": {"valence offset": {"bar": "missed, with a mean error in a change of 0.92 eV, against a bar of 0.35 and 1.76 for predicting no change", "least_change_taken_as_resolved": "0.95 eV"}, "conduction offset": {"bar": "missed, with a mean error in a change of 0.70 eV, against a bar of 0.35 and 1.42 for predicting no change", "least_change_taken_as_resolved": "0.95 eV"}}}, "warnings": ["Nothing tests how far the two crystals would react in time, or whether this interface could be grown. Other faces, endings or oxygen contents can give very different values."], "caution": "Some of these results are doubtful; see the notes after them.", "substrate": {"formula": "SrTiN2", "space_group": "P4/nmm", "lattice_lengths_A": [3.877, 3.877, 7.692], "face": "(001)", "cells_in_the_ending": 1, "outer_planes_before_relaxing": "SrN, Ti at 1.9 Å, N₂ at 2.6 Å", "on_the_relaxed_bare_face": "each element's outermost atom lies at a depth of 0.0 Å for Sr, 0.1 Å for N and 1.9 Å for Ti", "hse06_gap_eV": 1.92, "r2scan_rvv10_gap_without_spin_orbit_coupling_eV": 1.15, "spin_orbit_coupling_included": true, "bare_ionisation_energy_eV": 3.2, "bare_electron_affinity_eV": 1.29}, "film": {"formula": "MgSe2", "space_group": "Pa-3", "lattice_lengths_A": [6.441, 6.441, 6.441], "face": "(100)", "cells_in_the_ending": 1, "outer_planes_before_relaxing": "Se₂, Mg₂ at 0.7 Å, Se₂ at 1.4 Å", "on_the_relaxed_bare_face": "each element's outermost atom lies at a depth of 0.0 Å for Se and 1.0 Å for Mg", "note": "The lattice lengths are the unstrained crystal's, and the bare levels the strained film's.", "hse06_gap_eV": 2.67, "r2scan_rvv10_gap_without_spin_orbit_coupling_eV": 2.09, "spin_orbit_coupling_included": true, "bare_ionisation_energy_eV": 5.92, "bare_electron_affinity_eV": 3.25}, "fit": "2 cells of MgSe₂(100) on 5 of SrTiN₂(001), with [01-1] along [120], in 75.2 Å² and 192 atoms; the film is strained by −4.8% and −4.8% in the plane and +3.8% along its normal", "values": {"valence_offset_eV": -0.27, "conduction_offset_eV": 0.48, "work_of_separation_J_per_m2": 0.85, "shortest_distance_across_A": 1.9, "interface_dipole_eV": 2.45, "alignment": "straddling (type I), with the lower conduction edge in SrTiN₂ and the higher valence edge in SrTiN₂"}, "standard_errors": {}, "definitions": {"valence_offset_eV": "The film's valence edge less the substrate's.", "conduction_offset_eV": "The film's conduction edge less the substrate's.", "work_of_separation_J_per_m2": "The energy to part the interface into two relaxed slabs, with the film still strained.", "shortest_distance_across_A": "The shortest distance between an atom of the substrate and one of the film.", "interface_dipole_eV": "How far joining raises the film's levels against the substrate's, from where a common vacuum level puts them."}, "search": ["the learned potential PET-MAD, with D3's dispersion, relaxed 32 placings, and has a work of separation of 0.83 J/m² for this one", "SrTiN₂ ends, before relaxing and in one cell of its face, in SrN, Ti at 1.9 Å, N₂ at 2.6 Å", "MgSe₂ ends, before relaxing and in one cell of its face, in Se₂, Mg₂ at 0.7 Å, Se₂ at 1.4 Å"], "other_endings": [], "bonding": "shortest distance across 1.90 Å (Se–N, the film's atom first); contacts within 1.17 times their covalent radii and 0.7 Å of both atoms' shortest: Se–N 2.7 per nm² at 1.90–1.91 Å, Se–Sr 4.0 per nm² at 3.10–3.66 Å, Mg–Sr 1.3 per nm² at 3.83 Å", "structure": {"cell_A": [[3.877, 7.754, 0.0], [-7.754, 3.877, 0.0], [0.0, 0.0, 56.0]], "symbols": "Sr N Ti N N Ti N Sr Sr N Ti N N Ti N Sr Sr N Ti N N Ti N Sr Sr N Ti N N Ti N Sr Sr N Ti N N Ti N Sr Sr N Ti N N Ti N Sr Sr N Ti N N Ti N Sr Sr N Ti N N Ti N Sr Sr N Ti N N Ti N Sr Sr N Ti N N Ti N Sr Sr N Ti N N Ti N Sr Sr N Ti N N Ti N Sr Sr N Ti N N Ti N Sr Sr N Ti N N Ti N Sr Sr N Ti N N Ti N Sr Se Se Mg Mg Se Se Se Se Mg Mg Se Se Se Se Mg Mg Se Se Se Se Mg Mg Se Se Se Se Mg Mg Se Se Se Se Mg Mg Se Se Se Se Mg Mg Se Se Se Se Mg Mg Se Se Se Se Mg Mg Se Se Se Se Mg Mg Se Se Se Se Mg Mg Se Se Se Se Mg Mg Se Se", "substrate_atoms": 120, "positions_from_the_learned_potential_A": [[-3.87, 5.82, 6.98], [-1.93, 3.88, 7.14], [-1.94, 3.88, 8.95], [-3.88, 3.88, 9.61], [-1.94, 5.82, 9.61], [-3.88, 5.82, 10.27], [-3.88, 5.82, 12.1], [-1.94, 3.88, 12.2], [-3.88, 5.82, 14.69], [-1.94, 3.88, 14.8], [-1.94, 3.88, 16.63], [-3.88, 3.88, 17.3], [-1.94, 5.82, 17.3], [-3.88, 5.82, 17.96], [-3.88, 5.82, 19.79], [-1.94, 3.88, 19.9], [-3.88, 5.82, 22.39], [-1.94, 3.88, 22.49], [-1.94, 3.88, 24.33], [-3.88, 3.89, 24.94], [-1.92, 5.82, 25.0], [-3.87, 5.81, 25.66], [-3.88, 5.78, 27.45], [-2.1, 3.72, 27.76], [-3.87, 9.7, 6.98], [-1.93, 7.75, 7.14], [-1.94, 7.76, 8.95], [-3.88, 7.76, 9.61], [-1.94, 9.7, 9.61], [-3.88, 9.69, 10.27], [-3.88, 9.69, 12.1], [-1.94, 7.75, 12.2], [-3.88, 9.69, 14.69], [-1.94, 7.75, 14.8], [-1.94, 7.75, 16.63], [-3.88, 7.75, 17.3], [-1.94, 9.69, 17.3], [-3.88, 9.69, 17.96], [-3.88, 9.69, 19.79], [-1.94, 7.75, 19.9], [-3.88, 9.69, 22.39], [-1.94, 7.75, 22.49], [-1.95, 7.75, 24.33], [-3.88, 7.75, 24.96], [-1.95, 9.69, 24.91], [-3.87, 9.69, 25.63], [-3.86, 9.68, 27.42], [-1.98, 7.86, 27.85], [0.01, 1.94, 6.98], [-5.81, 3.88, 7.14], [-5.81, 3.88, 8.95], [-0.0, 0.0, 9.61], [-5.82, 5.82, 9.61], [-0.0, 1.94, 10.27], [-0.0, 1.94, 12.1], [-5.82, 3.88, 12.2], [-0.0, 1.94, 14.69], [-5.82, 3.88, 14.8], [-5.82, 3.88, 16.63], [0.0, 0.0, 17.3], [-5.82, 5.82, 17.3], [-0.0, 1.94, 17.96], [-0.0, 1.94, 19.79], [-5.82, 3.88, 19.9], [-0.0, 1.94, 22.39], [-5.82, 3.88, 22.49], [-5.82, 3.89, 24.33], [-0.01, 0.0, 24.96], [-5.82, 5.83, 24.96], [0.0, 1.95, 25.64], [-0.01, 1.95, 27.42], [-5.85, 3.86, 27.84], [0.01, 5.82, 6.98], [-5.81, 7.75, 7.14], [-5.81, 7.76, 8.95], [-0.0, 3.88, 9.61], [1.93, 5.82, 9.61], [-0.0, 5.82, 10.27], [-0.0, 5.82, 12.1], [1.94, 3.88, 12.2], [-0.0, 5.82, 14.69], [1.94, 3.88, 14.8], [1.94, 3.88, 16.63], [-0.0, 3.88, 17.3], [1.94, 5.82, 17.3], [-0.0, 5.82, 17.96], [-0.0, 5.82, 19.79], [1.94, 3.88, 19.9], [-0.0, 5.82, 22.39], [1.94, 3.88, 22.49], [-5.81, 7.75, 24.33], [0.0, 3.92, 24.99], [1.92, 5.82, 24.97], [-0.0, 5.83, 25.66], [0.12, 5.91, 27.51], [-5.81, 7.69, 27.74], [-3.87, 1.94, 6.98], [1.94, 7.75, 7.14], [1.94, 7.76, 8.95], [-0.0, 7.76, 9.61], [-1.94, 1.94, 9.61], [-3.88, 1.94, 10.27], [-0.0, 9.69, 12.1], [1.94, 7.75, 12.2], [-0.0, 9.69, 14.69], [1.94, 7.75, 14.8], [1.94, 7.75, 16.63], [-0.0, 7.75, 17.3], [-1.94, 1.94, 17.3], [-0.0, 9.69, 17.96], [-0.0, 9.69, 19.79], [1.94, 7.75, 19.9], [-0.0, 9.69, 22.39], [1.94, 7.75, 22.49], [1.94, 7.76, 24.33], [-0.0, 7.73, 24.95], [-1.94, 1.95, 24.95], [-0.03, 9.69, 25.61], [-0.06, 9.71, 27.39], [2.05, 7.78, 27.75], [2.01, 5.74, 49.02], [-0.32, 3.02, 49.02], [0.11, 9.12, 47.99], [-1.74, 5.0, 47.99], [0.34, 6.51, 47.51], [-1.19, 1.41, 47.51], [-4.14, 10.09, 45.5], [1.24, 3.61, 45.51], [-2.76, 7.99, 44.87], [1.1, 6.12, 44.87], [-1.36, 5.95, 44.08], [0.98, 8.59, 44.08], [1.95, 5.68, 42.21], [-0.39, 3.04, 42.21], [0.16, 9.01, 41.48], [-1.78, 5.12, 41.47], [0.3, 6.51, 40.74], [-1.23, 1.39, 40.74], [-4.14, 10.12, 38.87], [1.27, 3.6, 38.87], [-2.76, 8.03, 38.14], [1.13, 6.09, 38.14], [-1.36, 5.95, 37.4], [0.98, 8.59, 37.4], [1.94, 5.74, 35.48], [-0.4, 3.07, 35.56], [0.16, 8.98, 34.99], [-1.78, 5.08, 34.7], [0.29, 6.56, 33.97], [-1.28, 1.43, 34.1], [-3.94, 10.07, 32.04], [1.44, 3.68, 32.16], [-2.58, 7.33, 31.69], [1.28, 6.21, 31.48], [-0.33, 5.58, 29.33], [1.31, 8.71, 30.6], [-3.8, 3.8, 49.02], [-2.26, 8.84, 49.02], [-5.71, 7.19, 47.99], [-3.68, 10.81, 47.99], [-5.47, 4.57, 47.51], [-3.13, 7.22, 47.51], [-2.2, 4.27, 45.5], [-0.7, 9.43, 45.51], [-0.82, 2.18, 44.87], [-4.72, 4.18, 44.87], [-7.18, 4.01, 44.08], [-4.83, 6.65, 44.08], [-3.86, 3.75, 42.21], [-2.33, 8.86, 42.21], [-5.66, 7.07, 41.48], [-3.72, 10.94, 41.47], [-5.52, 4.57, 40.74], [-3.17, 7.21, 40.74], [-2.2, 4.3, 38.87], [-0.67, 9.41, 38.87], [-0.82, 2.22, 38.14], [-4.69, 4.15, 38.14], [-7.18, 4.01, 37.4], [-4.83, 6.65, 37.4], [-3.85, 3.75, 35.55], [-2.34, 8.93, 35.56], [-5.67, 7.09, 34.84], [-3.74, 10.94, 34.7], [-5.52, 4.57, 34.1], [-3.17, 7.21, 34.2], [-2.15, 4.66, 32.0], [-0.98, 9.28, 30.97], [-0.82, 2.46, 31.79], [-4.67, 4.19, 31.67], [-7.19, 4.21, 30.74], [-4.81, 6.67, 30.48]], "relaxed_positions_A": [[-3.87, 5.82, 6.98], [-1.93, 3.88, 7.14], [-1.94, 3.88, 8.95], [-3.88, 3.88, 9.61], [-1.94, 5.82, 9.61], [-3.88, 5.82, 10.27], [-3.88, 5.82, 12.1], [-1.94, 3.88, 12.2], [-3.88, 5.82, 14.69], [-1.94, 3.88, 14.8], [-1.94, 3.88, 16.63], [-3.88, 3.88, 17.3], [-1.94, 5.82, 17.3], [-3.88, 5.82, 17.96], [-3.88, 5.82, 19.79], [-1.94, 3.88, 19.9], [-3.88, 5.82, 22.39], [-1.94, 3.88, 22.49], [-1.94, 3.88, 24.32], [-3.88, 3.91, 24.98], [-1.93, 5.82, 24.98], [-3.86, 5.83, 25.66], [-3.76, 5.8, 27.53], [-2.09, 3.65, 27.76], [-3.87, 9.7, 6.98], [-1.93, 7.75, 7.14], [-1.94, 7.76, 8.95], [-3.88, 7.76, 9.61], [-1.94, 9.7, 9.61], [-3.88, 9.69, 10.27], [-3.88, 9.69, 12.1], [-1.94, 7.75, 12.2], [-3.88, 9.69, 14.69], [-1.94, 7.75, 14.8], [-1.94, 7.75, 16.63], [-3.88, 7.75, 17.3], [-1.94, 9.69, 17.3], [-3.88, 9.69, 17.96], [-3.88, 9.69, 19.79], [-1.94, 7.75, 19.9], [-3.88, 9.69, 22.39], [-1.94, 7.75, 22.49], [-1.94, 7.76, 24.31], [-3.88, 7.73, 24.96], [-1.95, 9.7, 24.92], [-3.89, 9.69, 25.63], [-3.89, 9.69, 27.42], [-1.91, 7.93, 27.89], [0.01, 1.94, 6.98], [-5.81, 3.88, 7.14], [-5.81, 3.88, 8.95], [-0.0, 0.0, 9.61], [-5.82, 5.82, 9.61], [-0.0, 1.94, 10.27], [0.0, 1.94, 12.1], [-5.82, 3.88, 12.2], [0.0, 1.94, 14.69], [-5.82, 3.88, 14.8], [-5.82, 3.88, 16.63], [0.0, 0.0, 17.3], [-5.82, 5.82, 17.3], [0.0, 1.94, 17.96], [0.0, 1.94, 19.79], [-5.82, 3.88, 19.9], [0.0, 1.94, 22.39], [-5.82, 3.88, 22.49], [-5.82, 3.89, 24.32], [0.0, 0.01, 24.97], [-5.79, 5.83, 25.02], [-0.02, 1.95, 25.64], [-0.05, 1.96, 27.42], [-5.95, 3.85, 27.71], [0.01, 5.82, 6.98], [-5.81, 7.75, 7.14], [-5.81, 7.76, 8.95], [-0.0, 3.88, 9.61], [1.93, 5.82, 9.61], [-0.0, 5.82, 10.27], [0.0, 5.82, 12.1], [1.94, 3.88, 12.2], [0.0, 5.82, 14.69], [1.94, 3.88, 14.8], [1.94, 3.88, 16.63], [0.0, 3.88, 17.3], [1.94, 5.82, 17.3], [0.0, 5.82, 17.96], [0.0, 5.82, 19.79], [1.94, 3.88, 19.9], [0.0, 5.82, 22.39], [1.94, 3.88, 22.49], [-5.82, 7.76, 24.32], [-0.0, 3.92, 24.98], [1.92, 5.82, 24.97], [-0.02, 5.85, 25.64], [0.09, 5.94, 27.5], [-5.93, 7.82, 27.64], [-3.87, 1.94, 6.98], [1.94, 7.75, 7.14], [1.94, 7.76, 8.95], [-0.0, 7.76, 9.61], [-1.94, 1.94, 9.61], [-3.88, 1.94, 10.27], [0.0, 9.69, 12.1], [1.94, 7.75, 12.2], [0.0, 9.69, 14.69], [1.94, 7.75, 14.8], [1.94, 7.75, 16.63], [0.0, 7.75, 17.3], [-1.94, 1.94, 17.3], [0.0, 9.69, 17.96], [0.0, 9.69, 19.79], [1.94, 7.75, 19.9], [0.0, 9.69, 22.39], [1.94, 7.75, 22.49], [1.94, 7.76, 24.31], [-0.01, 7.74, 24.94], [-1.95, 1.95, 24.95], [-0.03, 9.69, 25.62], [-0.07, 9.71, 27.41], [2.02, 7.78, 27.73], [2.11, 5.62, 48.94], [-0.22, 2.9, 48.94], [0.2, 9.0, 47.92], [-1.65, 4.87, 47.92], [0.44, 6.39, 47.43], [-1.09, 1.28, 47.43], [-4.05, 9.96, 45.42], [1.34, 3.49, 45.43], [-2.66, 7.87, 44.79], [1.19, 6.0, 44.79], [-1.27, 5.83, 44.0], [1.08, 8.46, 44.01], [2.05, 5.56, 42.13], [-0.3, 2.92, 42.14], [0.25, 8.88, 41.4], [-1.69, 5.0, 41.4], [0.39, 6.38, 40.66], [-1.14, 1.27, 40.66], [-4.04, 9.99, 38.79], [1.36, 3.47, 38.79], [-2.66, 7.91, 38.06], [1.22, 5.97, 38.06], [-1.27, 5.83, 37.32], [1.08, 8.46, 37.32], [2.04, 5.61, 35.4], [-0.28, 2.91, 35.49], [0.25, 8.86, 34.82], [-1.67, 4.92, 34.62], [0.38, 6.42, 33.92], [-1.16, 1.32, 33.98], [-3.87, 9.88, 31.86], [1.83, 3.38, 31.93], [-2.91, 7.2, 31.51], [1.31, 5.91, 31.45], [-0.37, 5.53, 29.3], [1.47, 8.51, 30.7], [-3.71, 3.68, 48.94], [-2.16, 8.71, 48.94], [-5.61, 7.06, 47.92], [-3.59, 10.69, 47.92], [-5.38, 4.45, 47.43], [-3.03, 7.1, 47.43], [-2.11, 4.15, 45.42], [-0.6, 9.3, 45.43], [-0.73, 2.05, 44.79], [-4.62, 4.06, 44.79], [-7.08, 3.89, 44.0], [-4.74, 6.53, 44.01], [-3.77, 3.62, 42.13], [-2.24, 8.73, 42.14], [-5.56, 6.94, 41.4], [-3.62, 10.81, 41.4], [-5.42, 4.45, 40.66], [-3.07, 7.08, 40.66], [-2.1, 4.18, 38.79], [-0.58, 9.29, 38.79], [-0.72, 2.09, 38.06], [-4.6, 4.03, 38.06], [-7.08, 3.89, 37.32], [-4.74, 6.53, 37.32], [-3.76, 3.61, 35.49], [-2.23, 8.8, 35.48], [-5.61, 7.0, 34.57], [-3.63, 10.78, 34.54], [-5.38, 4.42, 33.99], [-3.06, 7.06, 34.15], [-2.05, 4.57, 31.95], [-0.83, 9.01, 31.22], [-0.55, 2.4, 31.68], [-4.51, 3.89, 31.56], [-6.97, 4.06, 30.69], [-4.27, 6.05, 29.34]], "largest_force_eV_per_A": 0.064}, "notes_on_the_results": {"warnings": ["The joined cell has rearranged, moving an atom of Se in MgSe₂ by 1.6 Å, and another search could end elsewhere.", "The crystals have begun to react or mix, and the values include that. These atoms have lost at least half of their shortest bonds to their own crystal, and are bonded to the other: 1 Se of MgSe₂ (from Mg to N) and 1 Se of MgSe₂ (from Se to N)."]}, "run_times": ["structure search with the learned potential PET-MAD and D3 (192 atoms): 361 s on 16 vCPUs (AMD EPYC).", "r²SCAN+rVV10 potentials and edges of a bulk crystal in our DFT code, 2 runs (8 to 12 atoms): 12 to 14 s each on 16 vCPUs (AMD EPYC, Intel Xeon).", "HSE06 band edges of a bulk crystal in our DFT code, 2 runs (8 to 12 atoms): 4 to 14 s each on 16 vCPUs (AMD EPYC).", "r²SCAN+rVV10 relaxation of a slab in our DFT code, 3 runs (72 to 192 atoms): 84 to 2,092 s each on 16 vCPUs (Intel Xeon).", "r²SCAN+rVV10 single point of a slab in our DFT code (192 atoms): 615 s on 60 vCPUs (Intel Xeon).", "r²SCAN+rVV10 single point of a slab in our DFT code, 2 runs (72 to 120 atoms): 128 to 477 s each on 16 vCPUs (Intel Xeon)."]}